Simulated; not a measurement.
{"material": "amorphous Mg₄₉Si₄₅Ti₆ oxynitride with 29% N", "family": "silicate, aluminate and oxynitride glasses", "design": {"Al": 0, "Mg": 49, "Sr": 0, "La": 0, "Y": 0, "Sc": 0, "Ta": 0, "Ti": 6, "nitrogen": 29}, "nominal_atomic_percent": {"Mg": 21.13, "Si": 19.41, "Ti": 2.59, "O": 40.38, "N": 16.49}, "method": "One small cell of this glass, which a learned potential quenched from the melt. r²SCAN in the DFT code relaxed the atoms without spin, in a cell whose volume the potential had set, and HSE06 was run on the result. A gap lies between a cell's highest filled and lowest empty levels at Γ, so tail and defect states count. The formation energy is from the elements' crystals and O₂ and N₂ molecules, with no correction. The quench is many orders of magnitude faster than any real melt's, and the glass has no hydrogen or pores, so a deposited film may be denser or lighter. This composition may crystallise, unmix or lose nitrogen when it is really melted.", "check_against_measurements": "None of these values has been checked against measurements.", "atoms_in_the_cell": {"Mg": 16, "N": 12, "O": 32, "Si": 15, "Ti": 2}, "shows_crystalline_order": false, "formation_energy_ev_per_atom": -2.403, "r2scan_gap_ev": 3.052, "hse06_gap_ev": 4.278, "relaxation": {"converged": true, "steps": 7, "energy_change_ev": -0.143, "largest_force_left_ev_per_angstrom": 0.014}, "structure_from_the_learned_potential": {"cubic_cell_side_angstrom": 9.747, "positions_angstrom": {"Mg": [[7.501, 8.275, 5.184], [0.62, 4.973, 1.024], [1.615, 1.943, 2.142], [9.491, 3.179, 6.788], [9.173, 7.638, 1.628], [7.632, 8.362, 8.907], [3.353, 5.885, 2.962], [8.664, 1.848, 4.112], [5.022, 6.898, 0.34], [6.383, 1.355, 8.571], [3.132, 1.779, 7.725], [1.781, 9.149, 0.336], [4.364, 0.128, 5.596], [2.49, 4.016, 5.228], [0.22, 6.764, 7.953], [2.252, 7.218, 5.676]], "N": [[3.749, 3.896, 8.89], [8.212, 9.234, 0.975], [8.497, 1.117, 8.494], [2.951, 0.443, 2.071], [7.915, 1.86, 1.698], [5.645, 0.05, 2.236], [4.432, 0.975, 9.457], [2.331, 9.088, 4.652], [6.727, 4.26, 2.641], [6.406, 7.103, 2.348], [6.507, 3.367, 9.423], [4.582, 2.727, 1.817]], "O": [[3.828, 7.778, 2.889], [1.813, 5.992, 4.062], [2.801, 5.45, 6.712], [5.938, 5.719, 8.649], [0.834, 1.573, 3.892], [4.107, 5.402, 1.268], [7.951, 9.735, 3.73], [1.426, 5.539, 9.03], [2.872, 1.821, 5.627], [0.369, 4.036, 5.057], [1.294, 8.116, 2.067], [0.615, 8.763, 8.411], [8.233, 8.7, 6.957], [8.596, 6.732, 9.505], [7.732, 6.252, 4.606], [5.567, 8.525, 4.697], [8.668, 4.151, 0.666], [1.624, 3.237, 7.555], [4.107, 4.405, 3.964], [9.029, 5.904, 2.591], [5.764, 8.458, 8.752], [0.723, 1.149, 0.624], [8.746, 4.862, 7.524], [0.474, 0.797, 6.329], [5.61, 3.761, 6.835], [5.691, 2.425, 4.392], [3.42, 8.087, 9.648], [0.35, 6.882, 6.004], [7.867, 2.554, 5.769], [2.082, 3.75, 1.475], [5.714, 1.218, 6.694], [3.523, 9.425, 7.323]], "Si": [[2.351, 4.622, 8.052], [5.383, 4.18, 8.417], [6.269, 2.534, 5.928], [4.402, 1.0, 1.442], [8.898, 0.965, 0.401], [1.644, 0.839, 5.106], [5.419, 8.283, 3.088], [2.485, 8.841, 2.954], [4.282, 9.142, 8.746], [7.352, 5.871, 3.034], [7.346, 0.266, 2.223], [7.312, 3.382, 1.224], [3.625, 3.9, 0.91], [9.379, 9.74, 7.514], [5.239, 3.502, 3.238]], "Ti": [[7.812, 5.114, 8.953], [0.026, 5.743, 4.614]]}}, "structure_relaxed_by_dft": {"cubic_cell_side_angstrom": 9.747, "positions_angstrom": {"Mg": [[7.487, 8.241, 5.181], [0.607, 4.981, 1.005], [1.614, 1.947, 2.112], [9.461, 3.066, 6.893], [9.161, 7.657, 1.641], [7.61, 8.334, 8.916], [3.36, 5.901, 2.958], [8.675, 1.749, 4.163], [5.014, 6.908, 0.342], [6.373, 1.382, 8.57], [3.155, 1.795, 7.762], [1.777, 9.172, 0.343], [4.361, 0.117, 5.61], [2.497, 4.028, 5.205], [0.237, 6.79, 7.983], [2.252, 7.201, 5.668]], "N": [[3.757, 3.913, 8.885], [8.224, 9.24, 0.931], [8.503, 1.159, 8.463], [2.945, 0.452, 2.049], [7.904, 1.844, 1.665], [5.65, 0.037, 2.212], [4.427, 0.973, 9.448], [2.332, 9.094, 4.652], [6.725, 4.284, 2.619], [6.418, 7.106, 2.355], [6.518, 3.396, 9.407], [4.583, 2.74, 1.82]], "O": [[3.831, 7.795, 2.875], [1.813, 5.972, 4.074], [2.767, 5.394, 6.709], [5.958, 5.735, 8.626], [0.848, 1.593, 3.872], [4.111, 5.41, 1.271], [7.962, 9.693, 3.696], [1.428, 5.547, 9.026], [2.849, 1.842, 5.644], [0.384, 4.04, 5.159], [1.284, 8.146, 2.07], [0.606, 8.791, 8.407], [8.223, 8.7, 6.955], [8.618, 6.716, 9.506], [7.771, 6.243, 4.599], [5.565, 8.522, 4.693], [8.671, 4.127, 0.653], [1.593, 3.186, 7.67], [4.12, 4.434, 3.964], [9.046, 5.905, 2.565], [5.753, 8.47, 8.768], [0.721, 1.16, 0.612], [8.735, 4.812, 7.56], [0.437, 0.798, 6.287], [5.637, 3.774, 6.832], [5.679, 2.442, 4.385], [3.41, 8.1, 9.646], [0.36, 6.852, 6.032], [7.86, 2.548, 5.752], [2.089, 3.757, 1.458], [5.695, 1.235, 6.687], [3.524, 9.436, 7.337]], "Si": [[2.329, 4.593, 8.061], [5.389, 4.202, 8.408], [6.261, 2.537, 5.918], [4.412, 1.011, 1.435], [8.898, 0.982, 0.372], [1.645, 0.854, 5.098], [5.428, 8.28, 3.08], [2.493, 8.855, 2.949], [4.277, 9.141, 8.752], [7.378, 5.88, 3.028], [7.352, 0.246, 2.191], [7.301, 3.377, 1.216], [3.637, 3.913, 0.902], [9.362, 9.746, 7.502], [5.243, 3.525, 3.232]], "Ti": [[7.819, 5.108, 8.962], [0.045, 5.714, 4.666]]}}, "run_times": ["a learned potential's quench at 7 K/ps in LAMMPS, 4 melts to a run, 4 runs (399 to 401 atoms): 4,492 to 4,605 s each on 4 vCPUs (AMD EPYC).", "a learned potential's quench of 6 small cells in LAMMPS (83 atoms): 228 s on 4 vCPUs (AMD EPYC).", "r²SCAN relaxation, 6 runs (77 to 83 atoms): 37 to 129 s each on 16 vCPUs (Intel Xeon).", "r²SCAN single point, 6 runs (77 to 83 atoms): 8 to 28 s each on 16 vCPUs (Intel Xeon).", "HSE06 single point, 6 runs (77 to 83 atoms): 22 to 36 s each on 16 vCPUs (Intel Xeon)."]}